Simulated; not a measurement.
{"property": "local vibrational modes of a defect", "host": "silicon", "formula": "Si", "defect": "N on a site of Si paired with Sn on a site of Si", "symbol": "N_Si–Sn_Si", "charge": "-1", "space_group_of_the_host": "Fd-3m", "series": ["Local modes of N on a site of Si paired with another defect, in silicon", "Local modes of N_Si–Sn_Si in silicon, by charge", "Local modes of N_Si–Sn_Si(-1) across hosts"], "method": "Every value is calculated by DFT, and not measured, in the plane-wave PAW program VASP 6.6.1, and is in the meta-GGA r²SCAN unless it's under another method's name. The cell has 216 sites, on the lattice of r²SCAN in our DFT code, with one mean-value k-point, a cutoff of 500 eV and the PAW files N_GW_new, Si and Sn_d. Its charge has a uniform background, and its forces no correction for that. Each run began with a rough one in PBEsol, from neutral atoms, whose mismatch in charge can set off a BRMIX warning there. The form and spin that it starts from were the lowest at this charge in HSE06, in a search of many sites, shapes and spins in our DFT code, on an earlier build, in which this charge is stable for some Fermi levels. That leaves out states whose carrier spreads into the host's bands. Such a search misses a lower form in about 4% of cases. r²SCAN relaxed that start, and moved the light atom (N#1) by ±0.02 Å along three axes. The other force constants began as the perfect supercell's in r²SCAN, with guessed springs for new bonds. Those that a local mode needs were then calculated, by further moves along it, until at least 95% of it lay along calculated moves. That analysis is by our own code. To compare methods, r²SCAN, the screened hybrid HSE06 and the GGAs PBEsol and RPBE were each set to relax the defect in a cell of 64 sites with one k-point, and to move it there along the highest of those modes, up to three (only the highest of a degenerate set), allowing for a small change in their shape. All keep that one lattice. Each method's own would change its values. There is no dispersion term, spin–orbit coupling, temperature or zero-point expansion of the lattice.", "lab_check": "For modes of heavier atoms, r²SCAN passed a check against 45 measured lines in semiconductors, with none in an oxide. It found no mode for one. Its harmonic values of the rest were 2.0% off on average and 9% at worst, and its changes between defects in one host were 8% off, with the right sign in 269 of the 270 that were over 3%. HSE06 was about 2% off, and PBEsol and RPBE 3 to 4% too low. Over both H and heavier atoms, 45 isotope shifts were 4.6% off. Most of the measured lines were read in abstracts, reviews and tables, and no mode in a gap of the host's bands was among them.", "known_error": "In four defects in silicon, a 2×2×2 k-mesh changed the local modes in this cell by at most 1.3%. But it changed the two of H beside Pt by 6% and 25%, and H beside Ag didn't converge on it, so a defect with a deep level and a soft bond can be much further off. Harder PAW files at 950 eV changed 115 defects' modes by 0.5% on average and 7% at most. Moving every atom changed three defects' by at most 0.2%. A mode near a band's edge can count as local in one cell and not in another, and one can be missed if it's weakly localised, above all in a gap, or if it lies mostly on a displaced neighbour. Under 1,000 cm⁻¹ HSE06's values, which come from its forces, are now and then rough. ", "definitions": "A local mode here lies outside the perfect crystal's phonon bands (over 1% above their top, or in a gap and 2.5% clear of them), and has at least 30% of its kinetic energy on the light atoms and their neighbours. The defect's other atoms may have modes of their own, which are given apart, and only where they were calculated and lie over 2% above the bands. The point group is that of the atoms within about 3 Å of the defect, to 0.05 Å. Modes that it makes degenerate are given as one, at their mean, since the cell's shape and its k-points can split them, and can lower the point group too. Wavenumbers are harmonic unless they're called anharmonic, and are for each element's commonest isotope. Whether a mode shows in infrared absorption or Raman scattering isn't calculated. A light atom's force constants and own wavenumbers are with every other atom held, along its three principal axes, and aren't lines of a spectrum. Its quartiles are those of the wavenumbers among which its kinetic energy along that axis is shared once all atoms move. Inside the host's bands these are rough, since they rest mostly on the perfect crystal's force constants, and are no sharp lines. A small v is a vacancy.", "structure_in_r²SCAN": {"shape": "One N lies 0.82 Å from a 4-fold site of Si, with 3 Si at 1.83 to 1.84 Å. One Sn lies on a 4-fold site of Si, with 3 Si at 2.54 to 2.56 Å and 1 N at 2.97 Å. Those two atoms are 2.97 Å apart.", "point_group": "Cs, but within 0.15 Å of C3v", "atoms_Å": {"N#1": "0.000 0.000 0.000", "Si#2": "1.471 0.765 0.780", "Si#3": "-0.779 0.764 -1.472", "Si#4": "-0.761 -1.498 0.761", "Sn#5": "1.691 -1.762 -1.690"}, "largest_force_left_eV/Å": 0.004}, "electrons_in_r²SCAN": {"net_spin_μB": 0, "least_gap_within_one_spin_at_the_k_point_eV": 0.56, "energies_of_other_net_spins_above_it_unrelaxed_with_64_sites_and_one_k_point_eV": {"2 μB": 0.6}}, "top_of_the_host's_phonon_bands_in_r²SCAN": "519 cm⁻¹, from the force constants of a perfect cell of 216 sites.", "local_modes": [{"r²SCAN_wavenumber_cm⁻¹": 674, "degeneracy": 1, "lies": "30% above the host's phonon bands", "shares_of_its_kinetic_energy": {"N#1": 0.78, "Si#3": 0.1, "Si#2": 0.1}, "moves_for_a_longest_of_1": {"N#1": "0.70 -0.02 0.72", "Si#2": "-0.18 -0.09 -0.15", "Si#3": "-0.15 0.09 -0.19", "Si#4": "-0.06 0.01 -0.06"}, "changes_of_bonds_with_those_moves": {"N#1–Si#3": 1.13, "N#1–Si#2": -1.1}, "direction_of_N#1's_move": "1° from a ⟨110⟩ direction", "isotopes_in_r²SCAN": [{"change": "¹⁵N in place of ¹⁴N at N#1", "wavenumber_cm⁻¹": 657, "shift_cm⁻¹": -17.6}], "by_method_with_64_sites_and_one_k_point_cm⁻¹": {"r²SCAN": 669, "HSE06": 692, "PBEsol": 664, "RPBE": 646}, "methods'_range_as_%_of_their_mean": 6.8}, {"r²SCAN_wavenumber_cm⁻¹": 656, "degeneracy": 1, "lies": "26% above the host's phonon bands", "shares_of_its_kinetic_energy": {"N#1": 0.77, "Si#4": 0.12, "Si#2": 0.05, "Si#3": 0.04}, "moves_for_a_longest_of_1": {"N#1": "0.42 0.82 -0.38", "Si#2": "-0.12 -0.13 -0.02", "Si#3": "0.01 -0.13 0.11", "Si#4": "-0.14 -0.20 0.14"}, "changes_of_bonds_with_those_moves": {"N#1–Si#3": -0.62, "N#1–Si#2": -0.67, "N#1–Si#4": 1.28}, "direction_of_N#1's_move": "20° from a ⟨111⟩ direction", "isotopes_in_r²SCAN": [{"change": "¹⁵N in place of ¹⁴N at N#1", "wavenumber_cm⁻¹": 639, "shift_cm⁻¹": -16.9}, {"change": "³⁰Si in place of ²⁸Si at Si#4", "wavenumber_cm⁻¹": 654, "shift_cm⁻¹": -2.7}], "by_method_with_64_sites_and_one_k_point_cm⁻¹": {"r²SCAN": 627, "HSE06": 650, "PBEsol": 620, "RPBE": 601}, "methods'_range_as_%_of_their_mean": 7.9}], "light_atoms_in_r²SCAN": [{"atom": "N#1", "neighbours_Å": {"Si#3": 1.833, "Si#2": 1.833, "Si#4": 1.845}, "principal_axes": [{"axis": "0.70 0.00 0.71", "force_constant_eV/Å²": 18.9, "own_wavenumber_cm⁻¹": 606, "quartiles_cm⁻¹": [670, 670, 670]}, {"axis": "-0.40 -0.83 0.40", "force_constant_eV/Å²": 17.9, "own_wavenumber_cm⁻¹": 589, "quartiles_cm⁻¹": [660, 660, 660]}, {"axis": "-0.58 0.56 0.58", "force_constant_eV/Å²": 3.34, "own_wavenumber_cm⁻¹": 255, "quartiles_cm⁻¹": [260, 260, 260]}]}], "bonds_by_method_with_64_sites_and_one_k_point_Å": {"mean from N#1 to Si#3, Si#2 and Si#4": {"r²SCAN": 1.846, "HSE06": 1.838, "PBEsol": 1.85, "RPBE": 1.863}}, "host_crystal": {"primitive_cell_Å": ["0.0000 2.7221 -2.7221", "-2.7221 -2.7221 0.0000", "0.0000 2.7221 2.7221"], "supercell_matrices": {"216 sites": [[-3, -6, -3], [-3, 0, 3], [-3, 0, -3]], "64 sites": [[-2, -4, -2], [-2, 0, 2], [-2, 0, -2]]}}, "run_times": ["r²SCAN relaxation, force constants and local modes, in VASP, in the main cell (216 atoms): 3,115 s on 32 vCPUs (AMD EPYC).", "r²SCAN relaxation and displacements, in VASP, in the small cell (64 atoms): 341 s on 16 vCPUs (AMD EPYC).", "HSE06 relaxation and displacements, in VASP, in the small cell (64 atoms): 943 s on 16 vCPUs (AMD EPYC).", "PBEsol relaxation and displacements, in VASP, in the small cell (64 atoms): 110 s on 16 vCPUs (AMD EPYC).", "RPBE relaxation and displacements, in VASP, in the small cell (64 atoms): 132 s on 16 vCPUs (Intel Xeon).", "r²SCAN single point at another spin, in VASP, in the small cell (64 atoms): 72 s on 16 vCPUs (AMD EPYC)."]}